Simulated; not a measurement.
{"formula": "LuTeCl", "space_group": "Pmmn", "property": "effective masses", "method": {"name": "r²SCAN+rVV10 without spin–orbit coupling or phonons, as the bare bands' conductivity masses, averaged over each edge's carriers at 300 K", "program": "The DFT code and BoltzTraP2 26.3.1", "known_error": "In our tests against HSE06 with spin–orbit coupling, r²SCAN's mean masses were 8% off for the electrons of 12 semiconductors and 13% off for the holes of nine, which were mostly too light."}, "notes": ["The layers lie in the ab plane.", "A carrier's mass is the harmonic mean over directions.", "The distance to the next band is the least at one k-point, among the states within 0.1 eV of the edge.", "Spin–orbit coupling on its heavy atoms can change the masses markedly.", "Coordinates of k are in the reciprocal axes of the conventional cell.", "The remaining notes are on the crystal's structure and ground state.", "The gap in r²SCAN+rVV10 is typically 20 to 30% too narrow, by our tests."], "values": {"electron_mass_mₑ": 0.96, "electron_masses_by_direction_mₑ": {"along b": 0.7, "along a": 0.89, "along c": 1.7}, "electron_mass_within_layers_mₑ": 0.79, "electron_density_of_states_mass_mₑ": 1.7, "effective_density_of_conduction_states_at_300_K_per_cm3": 5.5e+19, "conduction_bottom_at": "zone-boundary point k = (0.5, 0, 0)", "distance_to_the_next_conduction_band_eV": 0.0, "hole_mass_mₑ": 0.43, "hole_masses_by_direction_mₑ": {"along a": 0.2, "along b": 0.51, "along c": 13}, "hole_mass_within_layers_mₑ": 0.29, "hole_density_of_states_mass_mₑ": 0.89, "effective_density_of_valence_states_at_300_K_per_cm3": 2.1e+19, "valence_top_at": "zone-boundary point k = (0, 0, 0.5)", "distance_to_the_next_valence_band_eV": 0.85}, "structure": {"origin_choice": 2, "cell": {"a": 4.04, "b": 5.956, "c": 7.769}, "sites": [["Lu", "2a", 0.25, 0.25, 0.1518], ["Te", "2b", 0.25, 0.75, 0.1373], ["Cl", "2b", 0.25, 0.75, 0.6363]], "relaxed_in": "r²SCAN+rVV10", "starting_structure": "a guess, made by putting other elements into a structure that a learned potential had relaxed, and scaling its cell"}, "ground_state": {"method": "r²SCAN+rVV10", "program": "dft", "energy_above_hull_meV_per_atom": 40, "magnetic_order": "none"}, "notes_on_the_results": {"notes": ["Two bands meet at the conduction bottom, to within 5 meV."]}, "run_times": {"this_property": ["r²SCAN+rVV10 single point with band energies (6 atoms, 48 k-points, bands at 60 k-points): 17 s on 4 vCPUs (Intel Xeon).", "r²SCAN+rVV10 single point with band energies, 5 runs (6 atoms, 48 k-points): from 8 s (bands at 252 k-points) to 10 s (bands at 254 k-points) on 16 vCPUs (Intel Xeon), summing to 45 s.", "BoltzTraP2, band interpolation and Boltzmann transport (6 atoms, 3 bands, 733 irreducible k-points): 42 s on 4 vCPUs (AMD EPYC).", "Together these used 16 vCPU-minutes."]}}